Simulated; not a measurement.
{"formula": "RbK4At5", "space_group": "Immm", "property": "relaxed structure and formation energy", "method": {"name": "r²SCAN+rVV10", "program": "our DFT code", "known_error": "On compounds with a large volume per atom in our tests, it missed measured formation enthalpies by 0.06 eV per atom and volumes by 1.7% on average."}, "notes": ["A learned potential took the relaxation's first steps, and DFT finished it. No distortion of lower symmetry was looked for, except any that an order of spins or orbitals brings, so the crystal may be unstable against one.", "The values with spin–orbit coupling rest on a further run, with no atom moved. All the others leave it out. In our tests on six compounds, our DFT code and VASP differed by 0.01 eV per atom on average in the coupling's effect on the formation energy.", "The hull is built from a list of measured and predicted phases of these elements, in the same method. Most of those were relaxed by a learned potential and then loosely by DFT, which in a few left the potential's cell as it was.", "A label such as K1 counts that element's sites, in the structure's order.", "The formation energy is relative to bcc Rb, bcc K and solid At₂ (a calculated form, as the solid has never been made).", "Our list of phases has no other structure of this formula, so none was compared.", "Nearly all the compounds of At from which the hull is built are copies of like elements' compounds, so a missing competing phase is likelier than usual.", "Spin–orbit coupling, left out unless a result names it, is strong in At. In our r²SCAN tests it raised four astatides' formation energies by 0.2 eV per At atom, lowered KAtF₄'s by as much, and narrowed the astatides' gaps by up to 0.9 eV.", "Astatine has no stable isotope, so this crystal is radioactive.", "The gap in r²SCAN+rVV10 is typically 20 to 30% too narrow, by our tests.", "With spin–orbit coupling a gap in r²SCAN+rVV10 is usually too narrow, so it needn't be nearer the real one than the gap without."], "values": {"formation_energy_eV_per_atom": -1.494, "energy_above_hull_meV_per_atom": 1, "band_gap_eV": 3.55, "gap_is_direct": true, "least_direct_gap_eV": 3.55, "density_g_per_cm3": 4.52, "volume_Å3_per_atom": 47.46, "magnetic_order": "none", "formation_energy_with_spin_orbit_eV_per_atom": -1.379, "band_gap_with_spin_orbit_eV": 2.7, "least_direct_gap_with_spin_orbit_eV": 2.7, "dimensions_of_bonding": 3, "is_polar": false, "nearest_neighbours_Å": {"K–At": 3.58, "Rb–At": 3.62}, "neighbours": {"Rb": "6 At (2 at 3.62 and 4 at 3.70 Å) [RbAt₆ octahedron]", "K1": "6 At (2 at 3.58, 2 at 3.59 and 2 at 3.63 Å) [KAt₆ octahedron]", "K2": "6 At (2 at 3.59 and 4 at 3.63 Å) [KAt₆ octahedron]", "At1": "2 Rb at 3.62 Å and 4 K at 3.63 Å", "At2": "4 K (2 at 3.58 and 2 at 3.63 Å) and 2 Rb at 3.70 Å", "At3": "6 K (4 at 3.59 and 2 at 3.63 Å)"}, "lowest_mixture_of_other_formulas": [{"formula": "KAt", "space_group": "Fm-3m", "share_of_atoms": 0.7, "formation_energy_eV_per_atom": -1.491, "structure_is_by_analogy": true}, {"formula": "Rb2KAt3", "space_group": "P-3m1", "share_of_atoms": 0.3, "formation_energy_eV_per_atom": -1.505, "structure_is_by_analogy": true}], "energy_above_that_mixture_meV_per_atom": 1}, "structure": {"cell": {"a": 5.113, "b": 7.248, "c": 25.61}, "sites": [["Rb", "2a", 0, 0, 0], ["K", "4i", 0, 0, 0.2024], ["K", "4i", 0, 0, 0.3996], ["At", "2d", 0.5, 0, 0.5], ["At", "4j", 0.5, 0, 0.1046], ["At", "4j", 0.5, 0, 0.301]], "relaxed_in": "r²SCAN+rVV10", "before_relaxation": {"source": "a guess, made by putting other elements into another crystal's structure, with its cell estimated from like compounds, by learned potentials and a fit to DFT's volumes", "space_group": "Immm", "cell": {"a": 5.188, "b": 7.36, "c": 26.031}, "sites": [["Rb", "2a", 0, 0, 0], ["K", "4i", 0, 0, 0.2043], ["K", "4i", 0, 0, 0.4008], ["At", "2d", 0.5, 0, 0.5], ["At", "4j", 0.5, 0, 0.1068], ["At", "4j", 0.5, 0, 0.3036]]}}, "notes_on_the_results": {"notes": ["The relaxed crystal is itself among the listed phases, one built by analogy with a form of RbK₄I₅.", "No moments survive from a start with parallel spins.", "The band gap is direct, at Γ."]}, "run_times": {"relaxation_and_ground_state": ["The learned potential PET-MAD, first guess at the structure, which DFT may not use (10 atoms): 11 s on 4 vCPUs (AMD EPYC).", "Our DFT code, r²SCAN+rVV10 single point, 2 runs (10 atoms): 25 s (15 k-points) and 94 s (25 k-points, spin-polarised) on 4 vCPUs (Intel Xeon).", "Our DFT code, r²SCAN+rVV10 relaxation (10 atoms, 25 k-points, 18 steps): 9.4 min on 4 vCPUs (Intel Xeon).", "Our DFT code, r²SCAN+rVV10 relaxation (10 atoms, 80 k-points, 2 steps): 20 s on 16 vCPUs (AMD EPYC).", "Our DFT code, r²SCAN+rVV10 single point with band energies (10 atoms, 25 k-points, bands at 36 k-points): 22 s on 16 vCPUs (Intel Xeon).", "Our DFT code, r²SCAN+rVV10 single point with band energies (10 atoms, 25 k-points, bands at 4 k-points): 16 s on 4 vCPUs (AMD EPYC).", "Our DFT code, r²SCAN+rVV10+SOC single point with band energies, 2 runs (10 atoms, 15 k-points): 49 s (bands at 7 k-points) and 5.9 min (with a search for the band edges over many further k-points) on 16 vCPUs (Intel Xeon).", "Together these used 2.8 vCPU-hours."]}}